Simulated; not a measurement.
{"formula": "Fr2Al2Sb3", "space_group": "C2/m", "property": "Bader charges", "method": {"name": "r²SCAN+rVV10, with Bader's analysis of the density", "program": "our DFT code", "known_error": "In our tests on over 100 crystals, our DFT code's and VASP's mean charges of an element differed by 0.01 e in the median, and by about 0.3 e at most, in perchlorates, where our DFT code's match a calculation with all the electrons."}, "notes": ["Sites are numbered by element in the order of the structure's list, and are given only where an element's atoms differ by 0.05 e or more.", "A Bader charge is not an oxidation state: in a salt it's usually smaller, and in an alloy it also counts how the atoms share the space.", "Our own script averages the atoms' charges, and gives any maximum of the density on a bond between two like atoms of a non-metal or metalloid to those atoms.", "Electrons between the atoms, as in an electride, count as an atom's unless the density has a maximum there.", "The values leave out spin–orbit coupling.", "The remaining notes are on the crystal's structure and ground state.", "Nearly all the compounds of Fr from which the hull is built are copies of like elements' compounds, so a missing competing phase is likelier than usual."], "values": {"mean_charges_e": {"Fr": 0.71, "Al": 1.55, "Sb": -1.51}, "charges_of_unlike_sites_e": {"Sb1": -1.77, "Sb2": -1.71, "Sb3": -1.04}, "mean_basin_volumes_Å3": {"Fr": 44.0, "Al": 12.4, "Sb": 49.2}}, "structure": {"cell": {"a": 20.466, "b": 4.585, "c": 13.401, "beta": 123.76}, "sites": [["Fr", "4i", 0.1343, 0, 0.4867], ["Fr", "4i", 0.2347, 0, 0.8502], ["Al", "4i", 0.0718, 0, 0.1253], ["Al", "4i", 0.4834, 0, 0.2116], ["Sb", "4i", 0.0808, 0, 0.9287], ["Sb", "4i", 0.3698, 0, 0.7448], ["Sb", "4i", 0.4432, 0, 0.3729]], "relaxed_in": "r²SCAN+rVV10", "starting_structure": "a guess, made by putting other elements into another crystal's structure, with its cell estimated from like compounds, by learned potentials and a fit to DFT's volumes"}, "ground_state": {"method": "r²SCAN+rVV10", "program": "our DFT code", "energy_above_hull_meV_per_atom": 31, "magnetic_order": "none"}, "run_times": {"this_property": ["Our DFT code, r²SCAN+rVV10 single point with Bader charges (14 atoms, 192 k-points): 54 s on 16 vCPUs (Intel Xeon)."]}}